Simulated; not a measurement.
{"series": "Adsorption of the methylaluminium chlorides on Ru(0001), with a quarter layer of O in hcp hollows (2×2)", "what_changes": "the number of Cl", "about": "These values are gathered from the members' own records, and the series may have further members that aren't given here. A pair of members is compared in the methods that have both. The methods disagree on it if two put it in opposite orders, each by more than any stated margin, and it's otherwise too close to tell if one is within that margin. Signs are counted likewise. A percentage is null where the mean size is within the margin. Agreement between methods doesn't show that they're right.", "quantities": [{"quantity": "adsorption energy, in eV", "methods_and_checks": ["Plane-wave PAW DFT, with one adsorbate in a periodic slab's cell. A learned potential proposed the poses, r²SCAN+rVV10 relaxed the best, and the other functionals took its lowest structure, which they relaxed again on metals and left as it was elsewhere, so another form may be lower in them. Each value is for the lowest structure found in which the adsorbate stays whole, counted from the clean slab and the free adsorbate, and is negative for binding. A member that reacted in every start, or in effect in its lowest structure, is missing. Reactions weren't searched for and no barrier was calculated, so a member with no remark on a lower product may be only metastable too. Members can also differ in their cell, as each one's coverage shows, and unlike surfaces in their slab's thickness and in how fully they're ended."], "members": [{"member": "AlMe3", "note": "1.0 per nm²; Al bonded to the surface's Ru at 2.61 Å, with 1 Al–C bond much stretched; counted from the monomer, though its vapour can be largely dimers; the search also met a lower product of a reaction, at -2.34 eV in r²SCAN+rVV10; its class is unchecked against measurements; its own record has a doubt", "r²SCAN+rVV10": -1.83}, {"member": "AlMe2Cl", "note": "1.0 per nm²; Cl bonded to the surface's Ru at 2.45 Å; counted from the monomer, though its vapour can be largely dimers; its class is unchecked against measurements", "r²SCAN+rVV10": -2.34, "rev-vdW-DF2": -2.03, "vdW-DF2": -1.75}, {"member": "AlMeCl2", "note": "1.0 per nm²; Al bonded to the surface's O at 1.77 Å; counted from the monomer, though its vapour can be largely dimers; its class is unchecked against measurements", "r²SCAN+rVV10": -2.49, "rev-vdW-DF2": -2.14, "vdW-DF2": -1.85}, {"member": "AlCl3", "note": "1.0 per nm²; Al bonded to the surface's O at 1.79 Å; counted from the monomer, though its vapour can be largely dimers; its class is unchecked against measurements", "r²SCAN+rVV10": -2.55, "rev-vdW-DF2": -2.2, "vdW-DF2": -1.96}], "agreement": {"margin": 0.05, "all methods": {"on_each_member's_sign": {"agree": 3, "disagree": 0}, "on_each_pair's_order": {"agree": 3, "disagree": 0}}, "rev-vdW-DF2 against r²SCAN+rVV10": {"on_each_member's_sign": {"agree": 3, "disagree": 0}, "on_each_pair's_order": {"agree": 3, "disagree": 0}, "mean_difference": 0.337, "mean_absolute_difference_as_percent_of_the_mean_size": 13.7, "mean_absolute_difference_in_changes_between_members_as_percent_of_their_mean_size": 19.0}, "vdW-DF2 against r²SCAN+rVV10": {"on_each_member's_sign": {"agree": 3, "disagree": 0}, "on_each_pair's_order": {"agree": 3, "disagree": 0}, "mean_difference": 0.607, "mean_absolute_difference_as_percent_of_the_mean_size": 24.7, "mean_absolute_difference_in_changes_between_members_as_percent_of_their_mean_size": 23.8}}}]}